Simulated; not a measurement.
{"property": "how strain changes a point defect's energies", "host": "bixbyite In2O3", "formula": "In2O3", "defect": "Al on a site of In", "symbol": "Al_In", "method": "Plane-wave PAW DFT, in a supercell of 160 sites with one k-point away from Γ, Gaussian smearing of 0.01 eV and no symmetry, at 0 K and without vibrations, dispersion or spin–orbit coupling. Each charge starts from its own lowest site, structure and spin, which a search of many sites, rebonded shapes and random moves had found in r²SCAN and HSE06, without strain and with an older build. HSE06 relaxed the atoms to 0.005 eV/Å without strain, and to 0.01 at each strain of the series. DD-r²SCAN and r²SCAN each moved the atoms again, without strain. Each method has its own lattice and elastic constants, and its cutoff's middle is 510 eV in HSE06, 570 eV in DD-r²SCAN and 570 eV in r²SCAN. DD-r²SCAN is a dielectric-dependent global hybrid on r²SCAN, whose 23.2% of exact exchange is the inverse of r²SCAN's optical permittivity. Each relaxed cell was searched for lower electronic states, with an open shell's net spin held. A strained one starts from the unstrained structure and magnetic order, so another form may come lower under strain. Dipoles come from the stress less the perfect supercell's, averaged over the defect's own symmetry. Charged formation energies have Kumagai and Oba's correction, with r²SCAN's static permittivity and its slope in the strain. Their dipoles take the band edge's own slope, in place of the program's estimated offset.", "known_error": "Against measurements, and as a share of their mean size, HSE06 missed the volumes of 12 dopants in Si, Ge, GaAs and diamond by 20% on average, the pressure shifts of 16 levels in Si, Ge, GaAs and InP by 19%, and the traceless dipoles of 6 defects in Si and diamond by 26%, with every clear sign right. Most of those levels' shifts are largely the band's own. No other host was checked, and so no oxide or nitride.", "definitions": "Strain and stress are positive in tension. The conventional cell's a lies along x and its b in the plane of x and y, and tensors are listed as xx, yy, zz, yz, xz and xy. The elastic dipole is minus the formation energy's slope in the strain, with the atoms' chemical potentials fixed. The relaxation volume is that energy's slope in the pressure, where 1 Å³ is 6.24 meV/GPa. It's the crystal's change of volume at a fixed number of sites. An atom's listed neighbours are only its nearest, and may leave out bonds that are over about a tenth longer. A charged defect's values depend on where its electrons go, and have the Fermi level tied to the valence band's top unless they name the conduction band. Where a strain splits either edge, dipoles and slopes take its mean, while the series takes the highest valence state and the lowest conduction one. Under biaxial strain the crystal is a film on the named plane with a free face, and under uniaxial stress a bar along the named direction with free sides, both by linear elasticity. Planes or directions that are alike in HSE06 are listed apart where another method tells them apart. They may be alike only by chance. Otherwise that method's state has less symmetry, or a slight distortion was averaged away in HSE06, and then which of them is singled out is arbitrary. Slopes are for the printed orientation under each equivalent plane or direction. The series takes at each sign the one that lowers the energy most, as if the defect could turn. Each charge is oriented and turned by itself, so the difference of two charges' printed slopes needn't be a level's. The values hold only for the printed form and its copies under the host's symmetry. Any form on an unlike site or along an unlike bond wasn't strained, though it can lie close in energy and have slopes of the other sign.", "notes": ["All the methods share a supercell and k-point that needn't have the host's symmetry. Where an unpaired electron has nearly equal orbitals to choose from, that can pick one or turn the dipole."], "host_crystal": {"space_group": "Ia-3", "a_b_c_Å": {"HSE06": [10.139, 10.139, 10.139], "DD-r²SCAN": [10.079, 10.079, 10.079], "r²SCAN": [10.157, 10.157, 10.157]}, "volume_per_atom_Å3": {"HSE06": 13.03, "DD-r²SCAN": 12.8, "r²SCAN": 13.1}, "bulk_modulus_GPa": {"HSE06": 171, "DD-r²SCAN": 186, "r²SCAN": 169}, "elastic_constants_in_HSE06_GPa": {"C11": 260, "C12": 127, "C44": 67}, "band_gap_eV": {"HSE06": 2.64, "DD-r²SCAN": 3.67, "r²SCAN": 1.67}, "gap_under_pressure_meV_per_GPa": {"HSE06": 37.1, "DD-r²SCAN": 35.6, "r²SCAN": 33.7}, "dipole_to_add_per_unit_charge_for_the_conduction_band_in_HSE06_eV": [6.3, 6.3, 6.3, 0.0, 0.0, 0.0]}, "states": [{"charge": 1, "net_spin_μB": 1, "structure_in_HSE06": {"point_group_within_0.04_Å": "2", "in_words": "One Al has 6 O at 1.93 to 1.99 Å, and lies on a site of In, which in the perfect crystal has 6 neighbours at a mean 2.19 Å. The host's other largest moves are O by 0.36 Å and O by 0.36 Å. The largest moments, in μB, are 0.45 on O and 0.44 on O.", "nearest_atoms_Å": ["Al 0.00 0.00 0.00", "O 0.83 -0.75 1.57", "O -0.83 0.76 1.57", "O 1.44 1.25 -0.57", "O -1.44 -1.25 -0.57", "O -1.12 1.30 -1.01", "O 1.12 -1.30 -1.01"]}, "Bader_charges_and_volumes_in_HSE06": "Al +2.58 e and 3.5 Å³; the perfect host's In +1.97 e and 12.1 Å³; the perfect host's O -1.32 e and 13.6 Å³", "elastic_dipole_eV": {"HSE06": [-11.3, -11.4, -9.3, 0.0, 0.0, 2.0], "DD-r²SCAN": [-11.1, -11.2, -9.8, 0.4, -0.3, 1.7], "r²SCAN": [-11.1, -11.2, -9.7, 0.0, 0.0, 2.0]}, "relaxation_volume_Å3": {"HSE06": -10.0, "DD-r²SCAN": -9.2, "r²SCAN": -10.1}, "relaxation_volume_with_the_Fermi_level_at_the_conduction_band_Å3": {"HSE06": -4.1, "DD-r²SCAN": -3.5, "r²SCAN": -4.7}, "slopes_of_the_formation_energy": {"meV_per_%_of_biaxial_strain": {"(0 0 1)": {"HSE06": 137, "DD-r²SCAN": 123, "r²SCAN": 127}, "(0 1 0)": {"HSE06": 95, "DD-r²SCAN": 96, "r²SCAN": 96}, "(1 0 0)": {"HSE06": 96, "DD-r²SCAN": 98, "r²SCAN": 98}}, "meV_per_%_of_strain_under_uniaxial_stress": {"[1 1 0]": {"HSE06": 20, "DD-r²SCAN": 20, "r²SCAN": 17}, "[1 -1 0]": {"HSE06": 72, "DD-r²SCAN": 65, "r²SCAN": 69}, "[1 0 -1], [0 1 1]": {"HSE06": 32, "DD-r²SCAN": 29, "r²SCAN": 33}, "[1 0 1], [0 1 -1]": {"HSE06": 32, "DD-r²SCAN": 38, "r²SCAN": 33}}}}, {"charge": 0, "net_spin_μB": 0, "structure_in_HSE06": {"point_group_within_0.1_Å": "-3", "in_words": "One Al has 6 O at 1.99 Å, and lies on a site of In, which in the perfect crystal has 6 neighbours at a mean 2.18 Å.", "nearest_atoms_Å": ["Al 0.00 0.00 0.00", "O -1.27 -1.30 -0.82", "O 0.82 -1.27 1.30", "O -0.82 1.27 -1.30", "O -1.30 0.82 1.27", "O 1.27 1.30 0.82", "O 1.30 -0.82 -1.27"]}, "Bader_charges_and_volumes_in_HSE06": "Al +2.58 e and 3.6 Å³", "elastic_dipole_eV": {"HSE06": [-12.6, -12.6, -12.6, -0.8, -0.8, 0.8], "DD-r²SCAN": [-13.3, -13.3, -13.3, -0.8, -0.8, 0.8], "r²SCAN": [-12.6, -12.6, -12.6, -0.6, -0.6, 0.6]}, "relaxation_volume_Å3": {"HSE06": -11.8, "DD-r²SCAN": -11.5, "r²SCAN": -11.9}, "slopes_of_the_formation_energy": {"meV_per_%_of_biaxial_strain": {"(0 0 1), (0 1 0), (1 0 0)": {"HSE06": 129, "DD-r²SCAN": 132, "r²SCAN": 126}}, "meV_per_%_of_strain_under_uniaxial_stress": {"[1 1 0], [1 0 -1], [0 1 -1]": {"HSE06": 33, "DD-r²SCAN": 35, "r²SCAN": 34}, "[1 -1 0], [1 0 1], [0 1 1]": {"HSE06": 54, "DD-r²SCAN": 55, "r²SCAN": 51}}}}], "levels": [{"transition": "(+1/0)", "notes": ["These charges' lowest forms are different centres, on unlike sites. So this level and its shifts hold only if the defect can move from one to the other.", "In r²SCAN it lies outside the gap."], "above_the_valence_band_eV": {"HSE06": 0.41, "DD-r²SCAN": 0.83, "r²SCAN": -0.18}, "growth_of_its_distance_from_the_valence_band_meV_per_GPa": {"HSE06": -11, "DD-r²SCAN": -14, "r²SCAN": -11}, "growth_of_its_distance_from_the_conduction_band_meV_per_GPa": {"HSE06": 48, "DD-r²SCAN": 50, "r²SCAN": 45}}], "agreement_of_the_methods": "Each of the defect's volumes and slopes has 3 methods. Of the 15 that aren't close to zero, they agree on every sign, and their range is a median 9% of the largest size. They agree on the order of the charges' volumes.", "series_in_HSE06": {"hydrostatic_pressure": {"volume_change_%": [-1.5, 0.0, 1.5], "pressure_GPa": [2.66, 0.0, -2.47], "band_gap_eV": [2.734, 2.637, 2.543], "charge_+1": {"change_in_formation_energy_meV": [-164, 0, 156], "the_same_at_the_conduction_band_meV": [-67, 0, 61], "mean_distance_from_Al_to_its_6_nearest_O_Å": [1.962, 1.972, 1.982]}, "charge_0": {"change_in_formation_energy_meV": [-194, 0, 183], "mean_distance_from_Al_to_its_6_nearest_O_Å": [1.979, 1.99, 2.001]}, "(+1/0)_between_different_centres_above_the_valence_band_eV": [0.376, 0.406, 0.434]}, "biaxial_strain_on_(0 0 1)_unless_another_is_named": {"strain_%": [-2.0, -1.0, 0.0, 1.0, 2.0], "stress_GPa": [-5.54, -2.7, 0.0, 2.56, 4.99], "volume_change_per_unit_strain": 1.02, "band_gap_eV": [2.72, 2.685, 2.637, 2.558, 2.467], "rise_of_the_valence_top_beyond_its_mean_slope_meV": [38, 15, 0, 13, 33], "charge_+1": {"plane": ["(0 0 1)", "(0 0 1)", null, "(0 1 0)", "(0 1 0)"], "change_in_formation_energy_meV": [-251, -125, 0, 106, 215], "the_same_at_the_conduction_band_meV": [-168, -78, 0, 26, 44], "mean_distance_from_Al_to_its_6_nearest_O_Å": [1.962, 1.967, 1.972, 1.98, 1.987]}, "charge_0": {"change_in_formation_energy_meV": [-260, -130, 0, 127, 252], "mean_distance_from_Al_to_its_6_nearest_O_Å": [1.976, 1.983, 1.99, 1.998, 2.006]}, "(+1/0)_between_different_centres_above_the_valence_band_eV": [0.397, 0.402, 0.406, 0.428, 0.443]}, "uniaxial_stress_along_[1 1 0]_unless_another_is_named": {"strain_%": [-1.0, 0.0, 1.0], "stress_GPa": [-1.81, 0.0, 1.74], "volume_change_per_unit_strain": 0.35, "band_gap_eV": [2.654, 2.637, 2.612], "rise_of_the_valence_top_beyond_its_mean_slope_meV": [5, 0, 3], "charge_+1": {"direction": ["[1 -1 0]", null, "[1 1 0]"], "change_in_formation_energy_meV": [-70, 0, 22], "the_same_at_the_conduction_band_meV": [-54, 0, -4], "mean_distance_from_Al_to_its_6_nearest_O_Å": [1.971, 1.972, 1.974]}, "charge_0": {"direction": ["[1 -1 0]", null, "[1 1 0]"], "change_in_formation_energy_meV": [-55, 0, 32], "mean_distance_from_Al_to_its_6_nearest_O_Å": [1.988, 1.99, 1.993]}, "(+1/0)_between_different_centres_above_the_valence_band_eV": [0.422, 0.406, 0.416]}}, "run_times": ["HSE06 relaxation and search for lower states of the perfect supercell, in the DFT code (160 atoms): 33 s on one H200.", "HSE06 relaxation and search for lower states, in the DFT code, 2 runs (160 atoms): 39 to 40 s each on one H200.", "HSE06 relaxations and searches for lower states under strain of the perfect supercell, in the DFT code (160 atoms): 53 s on one H100.", "HSE06 relaxations and searches for lower states under strain of the perfect supercell, in the DFT code, 4 runs (160 atoms): 62 to 116 s each on one H200.", "HSE06 relaxations and searches for lower states under strain, in the DFT code, 2 runs (160 atoms): 185 to 207 s each on one H200.", "DD-r²SCAN relaxation and search for lower states of the perfect supercell, in the DFT code (160 atoms): 50 s on one H100.", "DD-r²SCAN relaxation and search for lower states, in the DFT code, 2 runs (160 atoms): 42 to 79 s each on one H200.", "r²SCAN relaxation and search for lower states of the perfect supercell, in the DFT code (160 atoms): 91 s on 16 vCPUs (AMD EPYC).", "r²SCAN relaxation and search for lower states, in the DFT code, 2 runs (160 atoms): 148 to 289 s each on 16 vCPUs (AMD EPYC)."]}